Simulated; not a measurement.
{"formula": "Fr2KInCl6", "space_group": "Fm-3m", "property": "Bader charges", "method": {"name": "r²SCAN+rVV10, with Bader's analysis of the density", "program": "our DFT code", "known_error": "In our tests on over 100 crystals, our DFT code's and VASP's mean charges of an element differed by 0.01 e in the median, and by about 0.3 e at most, in perchlorates, where our DFT code's match a calculation with all the electrons."}, "notes": ["A Bader charge is not an oxidation state: in a salt it's usually smaller, and in an alloy it also counts how the atoms share the space.", "Our own script averages the atoms' charges, and gives any maximum of the density on a bond between two like atoms of a non-metal or metalloid to those atoms.", "The values leave out spin–orbit coupling.", "The remaining notes are on the crystal's structure and ground state.", "Nearly all the compounds of Fr from which the hull is built are copies of like elements' compounds, so a missing competing phase is likelier than usual.", "The gap of a halide in r²SCAN+rVV10 is typically 25 to 35% too narrow, by our tests."], "structure": {"cell": {"a": 10.907}, "sites": [["Fr", "8c", 0.25, 0.25, 0.25], ["K", "4a", 0, 0, 0], ["In", "4b", 0.5, 0.5, 0.5], ["Cl", "24e", 0.2694, 0, 0]], "relaxed_in": "r²SCAN+rVV10", "starting_structure": "a guess, made by putting other elements into another crystal's structure, with its cell estimated from like compounds, by learned potentials and a fit to DFT's volumes"}, "values": {"mean_charges_e": {"Fr": 0.9, "K": 0.84, "In": 1.77, "Cl": -0.73}, "mean_basin_volumes_Å3": {"Fr": 44.6, "K": 19.0, "In": 13.2, "Cl": 33.8}}, "ground_state": {"method": "r²SCAN+rVV10", "program": "our DFT code", "energy_above_hull_meV_per_atom": 0, "magnetic_order": "none"}, "run_times": {"this_property": ["Our DFT code, r²SCAN+rVV10 single point with Bader charges (10 atoms, 5×5×5 k-mesh): 25 s on 4 vCPUs (Intel Xeon)."]}}